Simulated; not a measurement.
{"formula": "Y3Te4", "space_group": "C2/m", "property": "plasma frequency and Fermi velocity", "method": {"name": "r²SCAN+rVV10", "program": "The DFT code and BoltzTraP2 26.3.1", "known_error": "In our tests on 28 metals, its plasma frequencies missed the measured ones by 13% in the median and were mostly too high, most of all in the magnets Fe and FeSn, at 1.7 and 2.6 times the measured."}, "notes": ["BoltzTraP2 interpolated the bands from 262 irreducible k-points. The sums over the Fermi surface are at 300 K, without spin–orbit coupling. The plasma frequency is Drude's, unscreened. All electrons are taken to have one mean free path λ, which isn't calculated. Correlations that make electrons heavier are left out."], "caution": "The crystal's structure or ground state is in some doubt; see the notes after the results.", "structure": {"cell": {"a": 14.301, "b": 4.326, "c": 7.466, "beta": 100.57}, "sites": [["Y", "2a", 0, 0, 0], ["Y", "4i", 0.253, 0, 0.7457], ["Te", "4i", 0.1211, 0, 0.3774], ["Te", "4i", 0.377, 0, 0.1341]], "relaxed_in": "r²SCAN+rVV10", "starting_structure": "a guess, made by putting other elements into another crystal's structure, and relaxing or resizing it with learned potentials"}, "values": {"plasma_frequency_eV": 3.11, "rms_fermi_velocity_1e5_m_per_s": 6.28, "resistivity_times_mean_free_path_1e-16_ohm_m2": 33.0, "lowest_plasma_frequency_eV": 2.77, "highest_plasma_frequency_eV": 3.43, "resistivity_times_mean_free_path_along_best_axis_1e-16_ohm_m2": 27.1, "resistivity_times_mean_free_path_along_worst_axis_1e-16_ohm_m2": 39.9}, "ground_state": {"method": "r²SCAN+rVV10", "program": "dft", "energy_above_hull_meV_per_atom": 0, "magnetic_order": "none"}, "notes_on_the_results": {"notes": ["The plasma frequency is 3.43 eV along b, 3.09 at 28° from [101] and 2.77 at 7° from [10−1], with a root mean square of 3.11. On their own k-mesh, these sums have 0.30 states per eV and atom at the Fermi level.", "The resistivity times λ is 27.1 × 10⁻¹⁶ Ω m² along b, 34.5 at 9° from [101] and 39.9 at 27° from [10−1], with a harmonic mean of 33.0.", "The remaining notes are on the crystal's structure and ground state.", "Only estimates put some other structures of this formula higher, so one may still be lower. They rest partly on a stored DFT result in the DFT code's r²SCAN, shifted by a fit to the scale of the DFT code's r²SCAN+rVV10, and partly on structures that a learned potential relaxed, and DFT didn't."]}, "run_times": {"this_property": ["r²SCAN+rVV10 single point with band energies, 3 runs (7 atoms, 225 k-points): from 9 s (bands at 112 k-points) to 15 s (bands at 320 k-points) on 16 vCPUs (AMD EPYC), summing to 35 s.", "BoltzTraP2, band interpolation and Boltzmann transport, 2 runs (7 atoms, 2 bands): 2 s (112 irreducible k-points) and 2 s (262 irreducible k-points) on 4 vCPUs (AMD EPYC).", "Together these used 9.6 vCPU-minutes."]}}